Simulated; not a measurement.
{"property": "wetting of a surface by a metal: the energies of its first pseudomorphic layers", "metal": "Pd", "substrate": "bare TiN(111), ending in Ti", "series": ["Whole layers on bare TiN(111), ending in Ti, by the metal", "Whole layers of Pd, by the substrate"], "slab": "The slab was cut from the bulk crystal, with 7 atomic layers, of which 4 are Ti. The lowest 3 are held at the bulk's places. A held layer of O covers its back. Its cell has 8 atoms. This slab's lowest state is magnetic in r²SCAN+rVV10, and more weakly so in RPBE, which wasn't checked against a measurement.", "method": "Plane-wave PAW DFT, with a dipole correction, a 16×16 k-mesh and 0.15 eV of Gaussian smearing, from which the energies are extrapolated to none. r²SCAN+rVV10 (cutoff 570 eV) chose the structures. PBEsol (510 eV), rev-vdW-DF2 (510 eV) and RPBE (510 eV) relaxed those again wherever they give a value, with no wider search. All are on r²SCAN+rVV10's lattice. In the DFT code each final energy had a search for lower electronic states with collinear spins, which doesn't try every magnetic order. There is no spin–orbit, zero-point or thermal term, and no vibrations were calculated. The free atom is in each method's lowest state, which needn't be the real atom's.", "search": "Each layer has one atom in the face's smallest cell. It was relaxed from several symmetric places on each of the lowest stacks so far. Each method then relaxed the best again from a shifted start with no symmetry, while the other places may be saddles. The face's smallest cell allows nothing with a longer period, such as a slightly denser or looser layer, a dislocation, a ripple, or an alloy or antiferromagnetic order within a layer, any of which could lie lower. The clean face is unreconstructed too, which favours wetting where the real one reconstructs.", "definitions": "A layer's energy is the best stack's with it less the best without it, for each atom, over the unstrained bulk metal. If the first is negative, a whole layer is lower than large islands on this bare surface, so the metal wets it in equilibrium. If it's positive, this pseudomorphic layer alone doesn't wet.", "known_errors": "This method missed our own mark against measurements. In r²SCAN+rVV10 the first layer's sign gave the observed growth in 29 of 35 pairs, and wrongly said 'wets' in 1 and 'does not wet' in 5, while guessing that metals alone are wetted gets 29. Most of the latter misses are cobalt's. Real growth needn't be in equilibrium, and no nitride or carbide was among those pairs. On twelve of their own faces, metals' layers, which should be zero, were within 0.04 eV of it (about 1% of their cohesive energies). The smallest cell can hold a layer that isn't stable. ", "doubts": ["Bulk Pd is magnetic in r²SCAN+rVV10 and RPBE, which the real metal isn't.", "Some of these results are doubtful; see the notes after them."], "layers'_energies_over_the_bulk_metal_eV": {"layer 1": {"r²SCAN+rVV10": -1.09, "PBEsol": -1.09, "rev-vdW-DF2": -1.16, "RPBE": -1.21}, "layer 2": {"r²SCAN+rVV10": 0.36, "PBEsol": 0.38, "rev-vdW-DF2": 0.31, "RPBE": 0.22}, "layer 3": {"r²SCAN+rVV10": 0.22, "PBEsol": 0.24, "rev-vdW-DF2": 0.2, "RPBE": 0.14}}, "agreement_on_the_sign": {"layer 1": "all 4 methods agree", "layer 2": "all 4 methods agree", "layer 3": "all 4 methods agree"}, "first_layer's_change_of_the_surface_energy_J_per_m2": {"r²SCAN+rVV10": -2.25, "PBEsol": -2.27, "rev-vdW-DF2": -2.41, "RPBE": -2.51}, "first_layer's_binding_against_free_atoms_eV": {"r²SCAN+rVV10": 5.53, "PBEsol": 5.54, "rev-vdW-DF2": 5.18, "RPBE": 4.31}, "free_atom's_unpaired_electrons": {"r²SCAN+rVV10": 0.0, "PBEsol": 0.0, "rev-vdW-DF2": 0.0, "RPBE": 0.0}, "bulk_metal_cohesive_energy_eV": {"r²SCAN+rVV10": 4.44, "PBEsol": 4.44, "rev-vdW-DF2": 4.02, "RPBE": 3.09}, "in_r²SCAN+rVV10": {"surface_cell_ang": [[2.587, -1.494], [0.0, 2.987]], "bulk_metal": "fcc, with a = 3.890 Å", "principal_strains_of_the_layers_percent": {"against its own fcc (111)": [8.6, 8.6]}, "clean_slab": {"work_function_eV": 4.57}, "with 1 layer": {"neighbours_beneath_from_the_first_layer_up": ["3 Ti at 2.64 Å, and straight above Ti at a depth of 4.36 Å"], "top_layer's_other_places_over_this_one_eV": {"3 Ti at 2.64 Å, and straight above N at a depth of 3.17 Å": 0.03, "1 Ti at 2.28 Å, and straight above Ti at a depth of 2.28 Å": 0.55}, "bader_charges_from_the_first_layer_up_e": [-0.65], "Hirshfeld_moments_from_the_first_layer_up_muB": [0.0], "top_layer's_d_band_centre_within_-10_to_8_eV_of_the_Fermi_level_eV": -2.54, "work_function_eV": 4.15, "atoms_ang": ["O 0.000 0.000 2.000", "Ti 1.725 0.000 2.950", "N 0.862 1.494 4.170", "Ti 0.000 0.000 5.389", "N 1.724 0.000 6.622", "Ti 0.862 1.494 7.860", "N 0.000 0.000 9.076", "Ti 1.724 0.000 10.220", "Pd 3.449 -2.987 12.219"]}, "with 2 layers": {"neighbours_beneath_from_the_first_layer_up": ["3 Ti at 2.65 Å, and straight above Ti at a depth of 4.39 Å", "3 Pd at 2.76 Å, and straight above Ti at a depth of 4.17 Å"], "bader_charges_from_the_first_layer_up_e": [-0.56, -0.1], "Hirshfeld_moments_from_the_first_layer_up_muB": [0.0, 0.0], "top_layer's_d_band_centre_within_-10_to_8_eV_of_the_Fermi_level_eV": -1.39, "work_function_eV": 5.26, "atoms_ang": ["O 0.000 0.000 2.000", "Ti 1.725 0.000 2.950", "N 0.862 1.494 4.170", "Ti 0.000 0.000 5.389", "N 1.725 0.000 6.619", "Ti 0.862 1.494 7.851", "N 0.000 0.000 9.070", "Ti 1.725 0.000 10.223", "Pd 3.449 -2.987 12.240", "Pd 4.312 -4.480 14.395"]}, "with 3 layers": {"neighbours_beneath_from_the_first_layer_up": ["3 Ti at 2.66 Å, and straight above Ti at a depth of 4.40 Å", "3 Pd at 2.76 Å, and straight above Ti at a depth of 4.18 Å", "3 Pd at 2.69 Å, and straight above Pd at a depth of 4.22 Å"], "bader_charges_from_the_first_layer_up_e": [-0.6, -0.02, -0.03], "Hirshfeld_moments_from_the_first_layer_up_muB": [0.01, 0.21, 0.31], "top_layer's_d_band_centre_within_-10_to_8_eV_of_the_Fermi_level_eV": -1.54, "work_function_eV": 5.14, "atoms_ang": ["O 0.000 0.000 2.000", "Ti 1.725 0.000 2.950", "N 0.862 1.494 4.170", "Ti 0.000 0.000 5.389", "N 1.725 0.000 6.620", "Ti 0.862 1.494 7.855", "N 0.000 0.000 9.071", "Ti 1.725 0.000 10.223", "Pd 3.449 -2.987 12.253", "Pd 4.312 -4.481 14.402", "Pd 6.036 -7.468 16.471"]}}, "notes_on_the_results": {"doubts": ["The clean slab is magnetic in r²SCAN+rVV10, PBEsol, rev-vdW-DF2 and RPBE, which may be an artefact, and the energies there include whatever of that magnetism the metal quenches."]}, "run_times": ["r²SCAN+rVV10 relaxation of a clean slab (8 atoms): 151 s on 16 vCPUs (AMD EPYC).", "r²SCAN+rVV10 relaxation of whole layers, with the search for lower states, in the DFT code, 25 runs (9 to 11 atoms): 99 to 2,023 s each on 8 vCPUs (AMD EPYC, Intel Xeon).", "r²SCAN+rVV10 relaxation of whole layers from a shifted start, with no symmetry, in the DFT code, 3 runs (9 to 11 atoms): 93 to 169 s each on 8 vCPUs (AMD EPYC).", "PBEsol relaxation of a clean slab (8 atoms): 11 s on 16 vCPUs (AMD EPYC).", "PBEsol relaxation of whole layers, with the search for lower states, in the DFT code, 3 runs (9 to 11 atoms): 59 to 138 s each on 8 vCPUs (AMD EPYC).", "PBEsol relaxation of whole layers from a shifted start, with no symmetry, in the DFT code, 3 runs (9 to 11 atoms): 44 to 85 s each on 8 vCPUs (AMD EPYC).", "rev-vdW-DF2 relaxation of a clean slab (8 atoms): 10 s on 16 vCPUs (AMD EPYC).", "rev-vdW-DF2 relaxation of whole layers, with the search for lower states, in the DFT code, 3 runs (9 to 11 atoms): 64 to 144 s each on 8 vCPUs (AMD EPYC).", "rev-vdW-DF2 relaxation of whole layers from a shifted start, with no symmetry, in the DFT code, 3 runs (9 to 11 atoms): 57 to 113 s each on 8 vCPUs (AMD EPYC).", "RPBE relaxation of a clean slab (8 atoms): 12 s on 16 vCPUs (AMD EPYC).", "RPBE relaxation of whole layers, with the search for lower states, in the DFT code, 3 runs (9 to 11 atoms): 72 to 229 s each on 8 vCPUs (AMD EPYC).", "RPBE relaxation of whole layers from a shifted start, with no symmetry, in the DFT code, 3 runs (9 to 11 atoms): 50 to 128 s each on 8 vCPUs (AMD EPYC).", "r²SCAN+rVV10 single point of a clean slab, with the search for lower states, in the DFT code (8 atoms): 94 s on 16 vCPUs (AMD EPYC).", "r²SCAN+rVV10 states of a free atom in the DFT code (1 atoms): 141 s on 8 vCPUs (AMD EPYC).", "r²SCAN+rVV10 relaxation of a bulk metal in the DFT code (1 atoms): 12 s on 8 vCPUs (AMD EPYC).", "PBEsol single point of a clean slab, with the search for lower states, in the DFT code (8 atoms): 49 s on 16 vCPUs (AMD EPYC).", "PBEsol states of a free atom in the DFT code (1 atoms): 21 s on 8 vCPUs (AMD EPYC).", "PBEsol relaxation of a bulk metal in the DFT code (1 atoms): 9 s on 8 vCPUs (AMD EPYC).", "rev-vdW-DF2 single point of a clean slab, with the search for lower states, in the DFT code (8 atoms): 74 s on 16 vCPUs (AMD EPYC).", "rev-vdW-DF2 states of a free atom in the DFT code (1 atoms): 38 s on 8 vCPUs (AMD EPYC).", "rev-vdW-DF2 relaxation of a bulk metal in the DFT code (1 atoms): 10 s on 8 vCPUs (AMD EPYC).", "RPBE single point of a clean slab, with the search for lower states, in the DFT code (8 atoms): 52 s on 16 vCPUs (AMD EPYC).", "RPBE states of a free atom in the DFT code (1 atoms): 17 s on 8 vCPUs (AMD EPYC).", "RPBE relaxation of a bulk metal in the DFT code (1 atoms): 14 s on 8 vCPUs (AMD EPYC)."]}